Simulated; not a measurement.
{"material": "I-42d ZnSnSb₂(110) on Fd-3m La₂Hf₂O₇(110)", "family": "junctions of semiconductors and insulators", "design": {"substrate": "La2Hf2O7", "film": "ZnSnSb2", "fit": 1}, "method": "One abrupt interface between two stoichiometric slabs in vacuum, at 0 K, with the film strained to the substrate. Indices are on the axes of each space group's standard setting. Each crystal was relaxed beforehand in r²SCAN+rVV10 in VASP. The learned potential PET-MAD ranked its faces and endings, and with D3 chose the arrangement, and but for magnetic metals and some other magnets set the film's thinning and inner displacements and each slab's far face, which DFT holds as they are. r²SCAN+rVV10 in our DFT code (PAW, 480 eV, dipole correction) relaxed up to 6 Å on each side of the interface, and the same atoms of each slab alone, for up to three pairs of endings. The values are those of the pair with the highest work of separation less the cost of its two cuts, which is the potential's less what the bare slabs gain in DFT. Band edges are those of the unstrained bulk crystals in HSE06, plus any spin–orbit shift from r²SCAN in VASP, lined up by the atoms' potentials in each slab's middle, and followed to the interface along any field there.", "check_against_measurements": {"summary": "The valence offsets were compared with published measurements on 103 pairs, whatever face was measured, and the conduction offsets on 40, many of them derived from measured gaps. They were 0.91 and 0.93 eV off (root mean square). Half of the valence offsets were within 0.38 eV, but 19 missed by over 1 eV, and the worst by 3.9 eV. Sorted afterwards, those with a face that is said to be made neutral by a partly filled plane, or with a warning of a field, did no better than predicting no change, and those with a gap of over 6 eV were about 1.2 eV off. The work and the dipole are unchecked. About a fifth of the library was added after this comparison: most of its magnets, ordered alloys and semimetals, every crystal of over 24 atoms, and those with Pr, Nd or a noble gas.", "properties": {"valence offset": {"bar": "missed, with a mean error in a change of 0.92 eV, against a bar of 0.35 and 1.76 for predicting no change", "least_change_taken_as_resolved": "0.95 eV"}, "conduction offset": {"bar": "missed, with a mean error in a change of 0.70 eV, against a bar of 0.35 and 1.42 for predicting no change", "least_change_taken_as_resolved": "0.95 eV"}}}, "known_limit": "Our DFT code often warns that a k-mesh, which is shifted off Γ, lacks the crystal's symmetry. For 107 bulk crystals with that warning, the HSE06 gaps were within 0.1 eV of VASP's. Its effect on the slabs is untested.", "warnings": ["Nothing tests how far the two crystals would react in time, or whether this interface could be grown. Other faces, endings or oxygen contents can give very different values."], "caution": "Some of these results are doubtful; see the notes after them.", "substrate": {"formula": "La2Hf2O7", "space_group": "Fd-3m", "lattice_lengths_A": [10.736, 10.736, 10.736], "face": "(110)", "cells_in_the_ending": 1, "outer_planes_before_relaxing": "O₂, LaHf at 0.3 Å, O₂ at 0.7 Å, La₂Hf₂O₆ at 2.2 Å (the cut goes through a plane of O₄, and leaves it partly filled, with O₂)", "on_the_relaxed_bare_face": "each element's outermost atom lies at a depth of 0.0 Å for O, 0.2 Å for La and 0.3 Å for Hf", "hse06_gap_eV": 5.9, "r2scan_rvv10_gap_without_spin_orbit_coupling_eV": 4.76, "spin_orbit_coupling_included": true, "bare_ionisation_energy_eV": 6.66, "bare_electron_affinity_eV": 0.76}, "film": {"formula": "ZnSnSb2", "space_group": "I-42d", "lattice_lengths_A": [6.287, 6.287, 12.616], "face": "(110)", "cells_in_the_ending": 1, "outer_planes_before_relaxing": "ZnSnSb₂, ZnSnSb₂ at 2.3 Å", "on_the_relaxed_bare_face": "each element's outermost atom lies at a depth of 0.0 Å for Sb, 0.8 Å for Sn and 0.9 Å for Zn", "note": "The lattice lengths are the unstrained crystal's, and the bare levels the strained film's.", "hse06_gap_eV": 0.36, "r2scan_rvv10_gap_without_spin_orbit_coupling_eV": 0.23, "spin_orbit_coupling_included": true, "bare_ionisation_energy_eV": 4.56, "bare_electron_affinity_eV": 4.2}, "fit": "3 cells of ZnSnSb₂(110) on 2 of La₂Hf₂O₇(110), with [1-11] along [1-10], in 163.0 Å² and 340 atoms; the film is strained by −1.4% and −1.7% in the plane and +1.2% along its normal", "values": {"valence_offset_eV": 3.21, "conduction_offset_eV": -2.33, "work_of_separation_J_per_m2": 0.5, "shortest_distance_across_A": 2.0, "interface_dipole_eV": 1.11, "alignment": "straddling (type I), with the lower conduction edge in ZnSnSb₂ and the higher valence edge in ZnSnSb₂"}, "standard_errors": {}, "definitions": {"valence_offset_eV": "The film's valence edge less the substrate's.", "conduction_offset_eV": "The film's conduction edge less the substrate's.", "work_of_separation_J_per_m2": "The energy to part the interface into two relaxed slabs, with the film still strained.", "shortest_distance_across_A": "The shortest distance between an atom of the substrate and one of the film.", "interface_dipole_eV": "How far joining raises the film's levels against the substrate's, from where a common vacuum level puts them."}, "search": ["the learned potential PET-MAD, with D3's dispersion, relaxed 32 placings, and has a work of separation of 0.49 J/m² for this one", "La₂Hf₂O₇ ends, before relaxing and in one cell of its face, in O₂, LaHf at 0.3 Å, O₂ at 0.7 Å, La₂Hf₂O₆ at 2.2 Å (the cut goes through a plane of O₄, and leaves it partly filled, with O₂)", "ZnSnSb₂ ends, before relaxing and in one cell of its face, in ZnSnSb₂, ZnSnSb₂ at 2.3 Å"], "other_endings": [], "bonding": "shortest distance across 2.00 Å (Zn–O, the film's atom first); contacts within 1.17 times their covalent radii and 0.7 Å of both atoms' shortest: Zn–O 0.6 per nm² at 2.00 Å, Sn–O 0.6 per nm² at 2.06 Å, Sb–O 0.6 per nm² at 2.11 Å, Sb–Hf 0.6 per nm² at 3.09 Å, Sn–Hf 0.6 per nm² at 3.33 Å, Sb–La 1.8 per nm² at 3.38–4.04 Å, Sn–La 0.6 per nm² at 3.92 Å", "structure": {"cell_A": [[7.592, 0.0, 0.0], [0.0, 21.473, 0.0], [0.0, 0.0, 56.0]], "symbols": "O O La Hf O O La La Hf Hf O O O O O O O O O O La La Hf Hf O O O O La La Hf Hf O O O O O O O O O O La La Hf Hf O O O O La La Hf Hf O O O O O O O O O O La La Hf Hf O O O O La La Hf Hf O O O O O O O O O O La La Hf Hf O O O O La La Hf Hf O O O O O O O O La Hf O O O O La Hf O O La La Hf Hf O O O O O O O O O O La La Hf Hf O O O O La La Hf Hf O O O O O O O O O O La La Hf Hf O O O O La La Hf Hf O O O O O O O O O O La La Hf Hf O O O O La La Hf Hf O O O O O O O O O O La La Hf Hf O O O O La La Hf Hf O O O O O O O O La Hf O O Sb Zn Sn Sb Sb Zn Sn Sb Sb Zn Sn Sb Sb Zn Sn Sb Sb Zn Sn Sb Sb Zn Sn Sb Sb Zn Sn Sb Sb Zn Sn Sb Sb Zn Sn Sb Sb Zn Sn Sb Sb Zn Sn Sb Sb Zn Sn Sb Sb Zn Sn Sb Sb Zn Sn Sb Sb Zn Sn Sb Sb Zn Sn Sb Sb Zn Sn Sb Sb Zn Sn Sb Sb Zn Sn Sb Sb Zn Sn Sb Sb Zn Sn Sb Sb Zn Sn Sb Sb Zn Sn Sb Sb Zn Sn Sb Sb Zn Sn Sb Sb Zn Sn Sb Sb Zn Sn Sb Sb Zn Sn Sb Sb Zn Sn Sb Sb Zn Sn Sb", "substrate_atoms": 220, "positions_from_the_learned_potential_A": [[5.9, 8.11, 7.13], [1.69, 8.11, 7.13], [3.79, 9.57, 7.34], [7.59, 9.23, 7.47], [1.48, 0.01, 7.69], [6.12, 0.01, 7.68], [1.92, 6.7, 9.1], [5.67, 6.7, 9.1], [1.8, 1.2, 9.29], [5.79, 1.2, 9.29], [3.79, 8.3, 9.15], [0.0, 5.51, 9.23], [0.0, 2.12, 9.22], [3.8, 0.72, 8.96], [0.0, 8.55, 9.28], [3.8, 5.18, 9.21], [1.58, 10.7, 10.79], [2.26, 2.7, 10.65], [5.34, 2.7, 10.65], [6.01, 10.7, 10.79], [7.59, 4.04, 10.95], [3.8, 9.26, 11.19], [7.59, 9.32, 11.18], [3.79, 4.1, 10.98], [6.01, 8.07, 11.46], [5.35, 5.36, 11.48], [2.24, 5.36, 11.47], [1.58, 8.07, 11.47], [5.69, 1.34, 13.0], [1.9, 1.34, 13.0], [5.69, 6.71, 13.0], [1.9, 6.71, 13.0], [7.59, 2.68, 13.0], [3.8, 10.74, 13.0], [3.8, 7.57, 13.0], [0.0, 5.85, 13.0], [3.8, 3.16, 13.0], [0.0, 10.26, 13.0], [5.35, 5.37, 14.56], [6.03, 8.05, 14.56], [1.56, 8.05, 14.56], [2.24, 5.37, 14.56], [3.8, 9.39, 14.9], [0.0, 4.03, 14.9], [3.8, 4.03, 14.9], [0.0, 9.39, 14.9], [2.24, 2.68, 15.24], [1.56, 10.74, 15.24], [6.03, 10.74, 15.24], [5.35, 2.68, 15.24], [1.9, 6.71, 16.79], [5.69, 6.71, 16.79], [1.9, 1.34, 16.79], [5.69, 1.34, 16.79], [3.8, 8.05, 16.79], [0.0, 5.37, 16.79], [0.0, 2.2, 16.79], [3.8, 0.48, 16.79], [0.0, 8.53, 16.79], [3.8, 4.89, 16.79], [1.56, 0.0, 18.35], [2.24, 2.68, 18.35], [5.35, 2.68, 18.35], [6.03, 0.0, 18.35], [0.0, 4.03, 18.69], [3.8, 9.39, 18.69], [0.0, 9.39, 18.69], [3.8, 4.03, 18.69], [6.03, 8.05, 19.03], [5.35, 5.37, 19.03], [2.24, 5.37, 19.03], [1.56, 8.05, 19.03], [5.65, 1.42, 20.55], [1.92, 1.39, 20.56], [5.7, 6.69, 20.57], [1.9, 6.68, 20.58], [7.59, 2.7, 20.61], [3.8, 21.46, 20.6], [3.8, 7.58, 20.58], [7.59, 5.87, 20.56], [3.79, 3.17, 20.6], [7.58, 10.26, 20.58], [5.35, 5.36, 22.09], [6.01, 8.05, 22.15], [1.56, 8.08, 22.08], [2.23, 5.38, 22.14], [3.74, 9.3, 22.43], [7.58, 4.07, 22.62], [3.79, 4.12, 22.61], [0.0, 9.32, 22.4], [2.24, 2.74, 22.87], [1.6, 21.44, 22.79], [6.0, 21.45, 22.73], [5.35, 2.73, 22.86], [1.94, 6.61, 24.56], [5.66, 6.75, 24.4], [1.83, 1.27, 24.22], [5.78, 1.25, 24.2], [3.68, 8.24, 24.43], [7.57, 5.51, 24.33], [7.59, 2.14, 24.35], [3.8, 0.83, 24.59], [0.08, 8.53, 24.33], [3.8, 5.14, 24.38], [1.54, 0.06, 25.82], [6.07, 21.39, 25.69], [3.91, 9.63, 26.31], [7.5, 9.32, 26.14], [5.8, 8.12, 26.29], [1.7, 8.12, 26.67], [5.9, 18.84, 7.13], [1.69, 18.85, 7.13], [3.79, 20.31, 7.34], [7.59, 19.97, 7.47], [1.48, 10.75, 7.69], [6.12, 10.75, 7.68], [1.92, 17.43, 9.1], [5.67, 17.43, 9.1], [1.8, 11.94, 9.29], [5.79, 11.94, 9.29], [3.79, 19.04, 9.15], [0.0, 16.24, 9.23], [0.0, 12.86, 9.22], [3.8, 11.46, 8.96], [0.0, 19.28, 9.28], [3.8, 15.92, 9.21], [1.58, 21.44, 10.79], [2.26, 13.44, 10.65], [5.34, 13.44, 10.65], [6.01, 21.44, 10.79], [7.59, 14.78, 10.95], [3.8, 19.99, 11.19], [7.59, 20.06, 11.18], [3.79, 14.83, 10.98], [6.01, 18.81, 11.46], [5.35, 16.1, 11.48], [2.24, 16.1, 11.47], [1.58, 18.81, 11.47], [5.69, 12.08, 13.0], [1.9, 12.08, 13.0], [5.69, 17.45, 13.0], [1.9, 17.45, 13.0], [7.59, 13.42, 13.0], [3.8, 21.47, 13.0], [3.8, 18.31, 13.0], [0.0, 16.59, 13.0], [3.8, 13.9, 13.0], [0.0, 20.99, 13.0], [5.35, 16.1, 14.56], [6.03, 18.79, 14.56], [1.56, 18.79, 14.56], [2.24, 16.1, 14.56], [3.8, 20.13, 14.9], [0.0, 14.76, 14.9], [3.8, 14.76, 14.9], [0.0, 20.13, 14.9], [2.24, 13.42, 15.24], [1.56, 21.47, 15.24], [6.03, 21.47, 15.24], [5.35, 13.42, 15.24], [1.9, 17.45, 16.79], [5.69, 17.45, 16.79], [1.9, 12.08, 16.79], [5.69, 12.08, 16.79], [3.8, 18.79, 16.79], [0.0, 16.1, 16.79], [0.0, 12.94, 16.79], [3.8, 11.22, 16.79], [0.0, 19.27, 16.79], [3.8, 15.62, 16.79], [1.56, 10.74, 18.35], [2.24, 13.42, 18.35], [5.35, 13.42, 18.35], [6.03, 10.74, 18.35], [0.0, 14.76, 18.69], [3.8, 20.13, 18.69], [0.0, 20.13, 18.69], [3.8, 14.76, 18.69], [6.03, 18.79, 19.03], [5.35, 16.1, 19.03], [2.24, 16.1, 19.03], [1.56, 18.79, 19.03], [5.68, 12.13, 20.55], [1.93, 12.17, 20.59], [5.71, 17.4, 20.59], [1.89, 17.4, 20.58], [7.58, 13.46, 20.64], [3.79, 10.76, 20.58], [3.79, 18.29, 20.59], [0.01, 16.6, 20.54], [3.78, 13.93, 20.63], [0.04, 20.98, 20.59], [5.36, 16.08, 22.11], [6.05, 18.83, 22.05], [1.59, 18.78, 22.17], [2.19, 16.1, 22.14], [3.88, 19.93, 22.4], [7.56, 14.79, 22.69], [3.78, 14.86, 22.62], [0.01, 20.05, 22.41], [2.27, 13.46, 22.96], [1.57, 10.72, 22.76], [6.01, 10.72, 22.74], [5.31, 13.48, 22.96], [1.91, 17.46, 24.44], [5.61, 17.31, 24.89], [1.82, 11.92, 24.29], [5.76, 11.95, 24.23], [3.9, 18.98, 24.51], [7.55, 16.28, 24.38], [7.58, 12.84, 24.32], [3.8, 11.29, 24.45], [7.56, 19.26, 24.37], [3.77, 15.94, 24.39], [1.44, 10.69, 25.83], [6.11, 10.76, 25.83], [3.8, 20.5, 26.3], [0.09, 20.18, 26.11], [5.94, 18.93, 26.81], [1.78, 18.97, 26.53], [0.04, 1.59, 48.83], [4.9, 18.44, 48.06], [2.49, 0.47, 48.08], [2.62, 19.33, 48.87], [6.67, 19.43, 46.44], [4.15, 4.42, 46.49], [6.58, 0.76, 46.35], [3.99, 1.8, 46.17], [2.7, 19.63, 44.23], [2.79, 0.76, 44.09], [0.27, 4.35, 44.09], [0.31, 1.55, 43.97], [4.11, 1.54, 41.96], [6.59, 0.77, 41.83], [4.06, 4.34, 41.84], [6.5, 19.64, 41.72], [0.18, 1.74, 39.71], [5.32, 18.66, 39.59], [2.8, 0.77, 39.59], [2.84, 19.44, 39.47], [6.64, 19.44, 37.46], [4.06, 4.35, 37.33], [6.59, 0.76, 37.34], [3.97, 1.74, 37.22], [2.71, 19.64, 35.21], [2.79, 0.76, 35.09], [0.27, 4.35, 35.09], [0.31, 1.55, 34.97], [4.1, 1.55, 33.0], [6.55, 0.73, 32.92], [4.08, 4.36, 32.83], [6.49, 19.62, 32.73], [0.16, 1.65, 30.86], [0.4, 4.22, 30.52], [2.81, 0.78, 30.63], [2.81, 19.44, 30.42], [6.55, 19.54, 28.73], [3.58, 4.22, 28.9], [6.83, 1.04, 28.25], [4.02, 1.73, 28.29], [5.11, 15.91, 48.83], [2.36, 11.28, 48.06], [7.55, 14.78, 48.08], [0.08, 12.17, 48.87], [4.14, 12.27, 46.44], [1.62, 18.73, 46.49], [4.05, 15.07, 46.35], [1.45, 16.12, 46.17], [0.17, 12.47, 44.23], [0.26, 15.08, 44.09], [5.33, 18.66, 44.09], [5.37, 15.86, 43.97], [1.58, 15.86, 41.96], [4.06, 15.08, 41.83], [1.53, 18.66, 41.84], [3.97, 12.48, 41.72], [5.24, 16.06, 39.71], [2.79, 11.5, 39.59], [0.27, 15.08, 39.59], [0.31, 12.28, 39.47], [4.11, 12.28, 37.46], [1.53, 18.66, 37.33], [4.06, 15.08, 37.34], [1.44, 16.06, 37.22], [0.18, 12.48, 35.21], [0.26, 15.08, 35.09], [5.33, 18.66, 35.09], [5.37, 15.86, 34.97], [1.58, 15.88, 32.98], [4.06, 15.04, 32.84], [1.54, 18.66, 32.82], [3.96, 12.43, 32.67], [5.15, 15.92, 30.66], [5.22, 18.49, 30.73], [0.27, 15.21, 30.58], [0.41, 12.38, 30.54], [3.75, 12.59, 28.04], [1.38, 18.39, 28.4], [4.18, 15.45, 27.98], [1.31, 15.83, 28.09], [2.58, 8.75, 48.83], [7.43, 4.12, 48.06], [5.02, 7.63, 48.08], [5.15, 5.02, 48.87], [1.61, 5.11, 46.44], [6.68, 11.58, 46.49], [1.52, 7.92, 46.35], [6.52, 8.96, 46.17], [5.23, 5.31, 44.23], [5.32, 7.92, 44.09], [2.8, 11.5, 44.09], [2.84, 8.7, 43.97], [6.64, 8.7, 41.96], [1.53, 7.92, 41.83], [6.59, 11.5, 41.84], [1.44, 5.32, 41.72], [2.71, 8.9, 39.71], [0.26, 4.34, 39.59], [5.33, 7.93, 39.59], [5.37, 5.13, 39.47], [1.58, 5.12, 37.46], [6.59, 11.5, 37.33], [1.53, 7.92, 37.34], [6.5, 8.9, 37.22], [5.24, 5.32, 35.21], [5.32, 7.92, 35.09], [2.8, 11.5, 35.09], [2.84, 8.7, 34.97], [6.67, 8.69, 33.05], [1.57, 7.97, 32.77], [6.61, 11.49, 32.84], [1.45, 5.34, 32.69], [2.74, 8.94, 30.6], [2.95, 11.61, 30.32], [5.31, 7.88, 30.72], [5.46, 5.09, 30.47], [1.22, 4.78, 28.08], [6.02, 12.05, 28.94], [1.35, 7.48, 28.59], [6.95, 9.42, 29.15]], "relaxed_positions_A": [[5.9, 8.11, 7.13], [1.69, 8.11, 7.13], [3.79, 9.57, 7.34], [7.59, 9.23, 7.47], [1.48, 0.01, 7.69], [6.12, 0.01, 7.68], [1.92, 6.7, 9.1], [5.67, 6.7, 9.1], [1.8, 1.2, 9.29], [5.79, 1.2, 9.29], [3.79, 8.3, 9.15], [0.0, 5.51, 9.23], [0.0, 2.12, 9.22], [3.8, 0.72, 8.96], [0.0, 8.55, 9.28], [3.8, 5.18, 9.21], [1.58, 10.7, 10.79], [2.26, 2.7, 10.65], [5.34, 2.7, 10.65], [6.01, 10.7, 10.79], [7.59, 4.04, 10.95], [3.8, 9.26, 11.19], [7.59, 9.32, 11.18], [3.79, 4.1, 10.98], [6.01, 8.07, 11.46], [5.35, 5.36, 11.48], [2.24, 5.36, 11.47], [1.58, 8.07, 11.47], [5.69, 1.34, 13.0], [1.9, 1.34, 13.0], [5.69, 6.71, 13.0], [1.9, 6.71, 13.0], [7.59, 2.68, 13.0], [3.8, 10.74, 13.0], [3.8, 7.57, 13.0], [0.0, 5.85, 13.0], [3.8, 3.16, 13.0], [0.0, 10.26, 13.0], [5.35, 5.37, 14.56], [6.03, 8.05, 14.56], [1.56, 8.05, 14.56], [2.24, 5.37, 14.56], [3.8, 9.39, 14.9], [0.0, 4.03, 14.9], [3.8, 4.03, 14.9], [0.0, 9.39, 14.9], [2.24, 2.68, 15.24], [1.56, 10.74, 15.24], [6.03, 10.74, 15.24], [5.35, 2.68, 15.24], [1.9, 6.71, 16.79], [5.69, 6.71, 16.79], [1.9, 1.34, 16.79], [5.69, 1.34, 16.79], [3.8, 8.05, 16.79], [0.0, 5.37, 16.79], [0.0, 2.2, 16.79], [3.8, 0.48, 16.79], [0.0, 8.53, 16.79], [3.8, 4.89, 16.79], [1.56, 0.0, 18.35], [2.24, 2.68, 18.35], [5.35, 2.68, 18.35], [6.03, 0.0, 18.35], [0.0, 4.03, 18.69], [3.8, 9.39, 18.69], [0.0, 9.39, 18.69], [3.8, 4.03, 18.69], [6.03, 8.05, 19.03], [5.35, 5.37, 19.03], [2.24, 5.37, 19.03], [1.56, 8.05, 19.03], [5.66, 1.41, 20.55], [1.92, 1.4, 20.57], [5.7, 6.68, 20.58], [1.9, 6.68, 20.58], [7.59, 2.7, 20.62], [3.8, 21.47, 20.61], [3.8, 7.58, 20.58], [7.59, 5.88, 20.56], [3.79, 3.18, 20.61], [7.59, 10.26, 20.58], [5.36, 5.35, 22.1], [6.02, 8.05, 22.15], [1.57, 8.06, 22.12], [2.22, 5.37, 22.14], [3.78, 9.31, 22.44], [7.57, 4.05, 22.64], [3.8, 4.12, 22.61], [0.01, 9.32, 22.4], [2.25, 2.73, 22.88], [1.59, 21.44, 22.79], [6.01, 21.45, 22.75], [5.34, 2.72, 22.87], [1.93, 6.65, 24.46], [5.67, 6.74, 24.46], [1.83, 1.26, 24.23], [5.77, 1.23, 24.21], [3.73, 8.25, 24.46], [7.58, 5.51, 24.34], [7.59, 2.13, 24.33], [3.8, 0.73, 24.53], [0.07, 8.54, 24.34], [3.8, 5.15, 24.38], [1.52, 0.04, 25.82], [6.1, 21.41, 25.73], [3.87, 9.66, 26.29], [7.52, 9.33, 26.12], [5.85, 8.14, 26.38], [1.69, 8.14, 26.69], [5.9, 18.84, 7.13], [1.69, 18.85, 7.13], [3.79, 20.31, 7.34], [7.59, 19.97, 7.47], [1.48, 10.75, 7.69], [6.12, 10.75, 7.68], [1.92, 17.43, 9.1], [5.67, 17.43, 9.1], [1.8, 11.94, 9.29], [5.79, 11.94, 9.29], [3.79, 19.04, 9.15], [0.0, 16.24, 9.23], [0.0, 12.86, 9.22], [3.8, 11.46, 8.96], [0.0, 19.28, 9.28], [3.8, 15.92, 9.21], [1.58, 21.44, 10.79], [2.26, 13.44, 10.65], [5.34, 13.44, 10.65], [6.01, 21.44, 10.79], [7.59, 14.78, 10.95], [3.8, 19.99, 11.19], [7.59, 20.06, 11.18], [3.79, 14.83, 10.98], [6.01, 18.81, 11.46], [5.35, 16.1, 11.48], [2.24, 16.1, 11.47], [1.58, 18.81, 11.47], [5.69, 12.08, 13.0], [1.9, 12.08, 13.0], [5.69, 17.45, 13.0], [1.9, 17.45, 13.0], [7.59, 13.42, 13.0], [3.8, 21.47, 13.0], [3.8, 18.31, 13.0], [0.0, 16.59, 13.0], [3.8, 13.9, 13.0], [0.0, 20.99, 13.0], [5.35, 16.1, 14.56], [6.03, 18.79, 14.56], [1.56, 18.79, 14.56], [2.24, 16.1, 14.56], [3.8, 20.13, 14.9], [0.0, 14.76, 14.9], [3.8, 14.76, 14.9], [0.0, 20.13, 14.9], [2.24, 13.42, 15.24], [1.56, 21.47, 15.24], [6.03, 21.47, 15.24], [5.35, 13.42, 15.24], [1.9, 17.45, 16.79], [5.69, 17.45, 16.79], [1.9, 12.08, 16.79], [5.69, 12.08, 16.79], [3.8, 18.79, 16.79], [0.0, 16.1, 16.79], [0.0, 12.94, 16.79], [3.8, 11.22, 16.79], [0.0, 19.27, 16.79], [3.8, 15.62, 16.79], [1.56, 10.74, 18.35], [2.24, 13.42, 18.35], [5.35, 13.42, 18.35], [6.03, 10.74, 18.35], [0.0, 14.76, 18.69], [3.8, 20.13, 18.69], [0.0, 20.13, 18.69], [3.8, 14.76, 18.69], [6.03, 18.79, 19.03], [5.35, 16.1, 19.03], [2.24, 16.1, 19.03], [1.56, 18.79, 19.03], [5.68, 12.14, 20.56], [1.92, 12.16, 20.59], [5.7, 17.4, 20.59], [1.89, 17.41, 20.58], [7.59, 13.46, 20.64], [3.79, 10.76, 20.59], [3.79, 18.3, 20.6], [0.0, 16.61, 20.55], [3.79, 13.93, 20.62], [0.03, 20.99, 20.59], [5.37, 16.09, 22.14], [6.04, 18.81, 22.09], [1.58, 18.77, 22.17], [2.2, 16.1, 22.14], [3.86, 19.97, 22.42], [7.57, 14.77, 22.68], [3.79, 14.86, 22.62], [0.01, 20.05, 22.4], [2.27, 13.45, 22.95], [1.56, 10.72, 22.78], [6.03, 10.72, 22.76], [5.32, 13.47, 22.94], [1.92, 17.46, 24.44], [5.63, 17.33, 24.75], [1.82, 11.93, 24.29], [5.77, 11.96, 24.24], [3.87, 18.98, 24.5], [7.57, 16.27, 24.38], [7.59, 12.84, 24.32], [3.81, 11.3, 24.44], [7.56, 19.26, 24.37], [3.77, 15.92, 24.4], [1.47, 10.69, 25.83], [6.12, 10.77, 25.84], [3.78, 20.46, 26.3], [0.09, 20.14, 26.11], [5.94, 18.95, 26.8], [1.76, 18.93, 26.55], [0.03, 1.57, 48.85], [4.88, 18.41, 48.09], [2.47, 0.44, 48.11], [2.6, 19.3, 48.9], [6.65, 19.4, 46.46], [4.14, 4.39, 46.52], [6.57, 0.73, 46.37], [3.97, 1.77, 46.2], [2.68, 19.6, 44.25], [2.78, 0.73, 44.12], [0.25, 4.32, 44.11], [0.3, 1.52, 43.99], [4.09, 1.52, 41.98], [6.58, 0.74, 41.86], [4.05, 4.31, 41.86], [6.49, 19.61, 41.74], [0.16, 1.71, 39.73], [5.31, 18.63, 39.62], [2.78, 0.74, 39.61], [2.83, 19.41, 39.49], [6.62, 19.41, 37.48], [4.04, 4.32, 37.36], [6.58, 0.74, 37.36], [3.96, 1.71, 37.24], [2.69, 19.61, 35.23], [2.78, 0.73, 35.12], [0.25, 4.32, 35.11], [0.3, 1.52, 34.99], [4.09, 1.52, 33.02], [6.53, 0.7, 32.97], [4.06, 4.32, 32.85], [6.47, 19.59, 32.75], [0.15, 1.6, 30.89], [0.4, 4.18, 30.54], [2.8, 0.74, 30.65], [2.78, 19.38, 30.42], [6.52, 19.5, 28.76], [3.54, 4.22, 28.91], [6.81, 1.05, 28.27], [3.99, 1.71, 28.3], [5.09, 15.88, 48.85], [2.35, 11.25, 48.09], [7.53, 14.76, 48.11], [0.07, 12.15, 48.9], [4.12, 12.24, 46.46], [1.61, 18.7, 46.52], [4.04, 15.05, 46.37], [1.44, 16.09, 46.2], [0.15, 12.44, 44.25], [0.25, 15.05, 44.12], [5.32, 18.63, 44.11], [5.36, 15.83, 43.99], [1.56, 15.83, 41.98], [4.04, 15.05, 41.86], [1.52, 18.63, 41.86], [3.96, 12.45, 41.74], [5.22, 16.03, 39.73], [2.78, 11.47, 39.62], [0.25, 15.05, 39.61], [0.3, 12.26, 39.49], [4.09, 12.25, 37.48], [1.51, 18.63, 37.36], [4.05, 15.05, 37.36], [1.43, 16.03, 37.24], [0.16, 12.45, 35.23], [0.25, 15.05, 35.12], [5.32, 18.63, 35.11], [5.36, 15.83, 34.99], [1.54, 15.82, 32.97], [4.03, 15.05, 32.86], [1.52, 18.63, 32.84], [3.91, 12.43, 32.68], [5.12, 15.86, 30.64], [5.19, 18.44, 30.79], [0.24, 15.16, 30.54], [0.34, 12.25, 30.51], [3.71, 12.66, 28.0], [1.33, 18.33, 28.41], [4.19, 15.51, 27.92], [1.26, 15.75, 28.03], [2.56, 8.72, 48.85], [7.41, 4.09, 48.09], [5.0, 7.6, 48.11], [5.13, 4.99, 48.9], [1.59, 5.09, 46.46], [6.67, 11.55, 46.52], [1.51, 7.89, 46.37], [6.5, 8.93, 46.2], [5.22, 5.28, 44.25], [5.31, 7.89, 44.12], [2.78, 11.48, 44.11], [2.83, 8.68, 43.99], [6.62, 8.67, 41.98], [1.51, 7.9, 41.86], [6.58, 11.47, 41.86], [1.43, 5.29, 41.74], [2.69, 8.87, 39.73], [0.25, 4.31, 39.62], [5.32, 7.9, 39.61], [5.36, 5.1, 39.49], [1.56, 5.09, 37.48], [6.58, 11.47, 37.36], [1.52, 7.89, 37.36], [6.49, 8.87, 37.24], [5.22, 5.29, 35.23], [5.31, 7.89, 35.12], [2.78, 11.48, 35.11], [2.83, 8.68, 34.99], [6.7, 8.69, 33.11], [1.59, 7.95, 32.78], [6.56, 11.48, 32.87], [1.43, 5.31, 32.7], [2.76, 8.98, 30.61], [2.95, 11.65, 30.3], [5.3, 7.84, 30.84], [5.45, 5.05, 30.48], [1.17, 4.75, 28.07], [5.99, 11.93, 28.78], [1.39, 7.47, 28.61], [6.91, 9.39, 29.15]], "largest_force_eV_per_A": 0.055}, "notes_on_the_results": {"warnings": ["La₂Hf₂O₇'s bare levels, and so the dipole, are those of its partly filled plane, and may be far from a real surface's. So may the line-up, where the crystals hardly bond.", "r²SCAN all but closes ZnSnSb₂'s gap, so its edges are less sure.", "The joined cell has next to no gap in r²SCAN, so the offsets depend on how the states there are filled."]}, "run_times": ["structure search with the learned potential PET-MAD and D3 (340 atoms): 1,169 s on 16 vCPUs (AMD EPYC).", "r²SCAN+rVV10 potentials and edges of a bulk crystal in our DFT code, 2 runs (8 to 22 atoms): 9 to 10 s each on 16 vCPUs (AMD EPYC).", "HSE06 band edges of a bulk crystal in our DFT code (22 atoms): 20 s on 60 vCPUs (AMD EPYC).", "HSE06 band edges of a bulk crystal in our DFT code (8 atoms): 34 s on 16 vCPUs (Intel Xeon).", "r²SCAN+rVV10 relaxation of a slab in our DFT code (340 atoms): 1,502 s on 60 vCPUs (AMD EPYC).", "r²SCAN+rVV10 single point of a slab in our DFT code (340 atoms): 930 s on 60 vCPUs (AMD EPYC).", "r²SCAN+rVV10 relaxation of a slab in our DFT code, 2 runs (120 to 220 atoms): 247 to 354 s each on 16 vCPUs (AMD EPYC, Intel Xeon).", "r²SCAN+rVV10 single point of a slab in our DFT code, 2 runs (120 to 220 atoms): 139 to 759 s each on 16 vCPUs (AMD EPYC, Intel Xeon)."]}